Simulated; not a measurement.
{"formula": "Cs2Hg2NpSe5", "space_group": "P2/c", "property": "Bader charges", "method": {"name": "r²SCAN+rVV10, with Bader's analysis of the density", "program": "our DFT code", "known_error": "In our tests on over 100 crystals, our DFT code's and VASP's mean charges of an element differed by 0.01 e in the median, and by about 0.3 e at most, in perchlorates, where our DFT code's match a calculation with all the electrons."}, "notes": ["Sites are numbered by element in the order of the structure's list, and are given only where an element's atoms differ by 0.05 e or more.", "A Bader charge is not an oxidation state: in a salt it's usually smaller, and in an alloy it also counts how the atoms share the space.", "Our own script averages the atoms' charges, and gives any maximum of the density on a bond between two like atoms of a non-metal or metalloid to those atoms.", "The values leave out spin–orbit coupling.", "The remaining notes are on the crystal's structure and ground state.", "A partly filled 5f shell has several states in r²SCAN, and a calculation can end in one that is up to 0.1 eV per atom above the lowest, with another gap and another ranking of the magnetic orders.", "The ground state's moments on neptunium are the spins alone, without the orbital moments that spin–orbit coupling brings. The real moments on neptunium, and their order, may be quite different, or they may vanish.", "r²SCAN puts the filled 5f levels of neptunium too high and the empty ones too low, so the real gap may be much wider than r²SCAN's.", "r²SCAN+rVV10 can choose the wrong magnetic order, or give one to a crystal that really has none."], "values": {"mean_charges_e": {"Cs": 0.8, "Hg": 0.33, "Np": 1.92, "Se": -0.84}, "charges_of_unlike_sites_e": {"Se1": -0.6, "Se2": -1.02, "Se3": -0.77}, "mean_basin_volumes_Å3": {"Cs": 38.6, "Hg": 26.0, "Np": 20.5, "Se": 35.7}}, "structure": {"cell": {"a": 10.255, "b": 4.279, "c": 16.569, "beta": 115.33}, "sites": [["Cs", "4g", 0.2669, 0.1862, 0.0546], ["Hg", "4g", 0.3378, 0.1175, 0.8005], ["Np", "2e", 0, 0.2956, 0.25], ["Se", "2f", 0.5, 0.5779, 0.25], ["Se", "4g", 0.058, 0.2057, 0.655], ["Se", "4g", 0.2879, 0.3223, 0.3862]], "relaxed_in": "r²SCAN+rVV10", "starting_structure": "a guess, made by putting other elements into another crystal's structure, and relaxing or resizing it with learned potentials"}, "ground_state": {"method": "r²SCAN+rVV10", "program": "our DFT code", "energy_above_hull_meV_per_atom": 0, "magnetic_order": "antiferromagnetic"}, "run_times": {"this_property": ["Our DFT code, r²SCAN+rVV10 single point with Bader charges, with its SCF unconverged (40 atoms, 36 k-points, spin-polarised): 37 min on 16 vCPUs (Intel Xeon).", "Our DFT code, r²SCAN+rVV10 single point with Bader charges (40 atoms, 36 k-points, spin-polarised): 46 min on 32 vCPUs (Intel Xeon).", "Together these used 34 vCPU-hours."]}}